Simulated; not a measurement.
{"formula": "Mn4P6N12S", "space_group": "I-43m", "property": "surface energy and band edges", "of": {"face": "(2 1 1)", "terminations": ["half a plane of N, with N at 0.38 Å beneath it as cut", "half a plane of N, with 2 P at 0.64 Å beneath it as cut"]}, "method": {"name": "r²SCAN on a slab", "program": "dft"}, "notes": ["The cut leaves half of one plane on each side, and a face that ends in a whole plane can have very different values.", "The cut breaks 4.7 Mn–N (2.11 Å), 4.7 P–N (1.63 Å) and 1.2 Mn–S (2.40 Å) bonds per nm², for the two new faces together.", "The slab's two sides differ, so its energy and stress are their means, and any pair of numbers is in the order of the terminations.", "The slab is bare and stoichiometric. A learned potential (PET-OMat) chose its cut.", "The remaining notes are on the crystal's structure and ground state.", "r²SCAN can choose the wrong magnetic order, or give one to a crystal that really has none."], "caution": "Some of these results are doubtful; see the notes after them.", "structure": {"cell": {"a": 8.31}, "sites": [["Mn", "8c", 0.1669, 0.1669, 0.1669], ["P", "12d", 0.25, 0.5, 0], ["N", "24g", 0.1424, 0.1424, 0.4182], ["S", "2a", 0, 0, 0]], "relaxed_in": "r²SCAN", "starting_structure": "a guess, made by putting other elements into another crystal's structure, and relaxing or resizing it with learned potentials", "slab": {"atoms": 138, "thickness_A": 20.4, "surface_cell": {"a": 7.2, "b": 11.75, "gamma": 90.0}}}, "values": {"mean_surface_energy_J_per_m2": null, "ionisation_energy_eV": null, "electron_affinity_eV": null}, "ground_state": {"method": "r²SCAN", "program": "dft", "energy_above_hull_meV_per_atom": 0, "magnetic_order": "antiferromagnetic"}, "notes_on_the_results": {"notes": ["As cut, the slab has an electric field inside, from a polar cut or from charge that passes between its sides, and it wasn't relaxed. Another termination of this face needn't have one. Such a field tilts a slab's levels, and makes its energy depend on its thickness. So its figures are unreliable, and none is given as a value.", "The remaining notes are on the crystal's structure and ground state.", "Without a U, the gap in r²SCAN of a compound with moments on an open d shell can be several times too narrow."], "on_the_method": {"known_error": "None applies, since it gives no value."}}, "run_times": {"this_property": ["The learned potential PET-OMat, first guess at the structure, which DFT may not use (23 atoms): 9 s on 4 vCPUs (Intel Xeon).", "The learned potential PET-OMat, screening and relaxations of candidate slabs, 4 runs: from 80 s (at most 96 atoms, 1 face) to 7.5 min (at most 200 atoms, 4 faces) on 16 vCPUs, summing to 19 min.", "r²SCAN single point, 20 runs (spin-polarised): from 26 s (23 atoms, 96 k-points) to 25 min (138 atoms, 40 k-points, cell with vacuum) on 16 vCPUs, summing to 81 min.", "r²SCAN single point, 3 runs (23 atoms, spin-polarised): from 27 s (54 k-points) to 33 s (45 k-points) on 4 vCPUs (AMD EPYC), summing to 87 s.", "r²SCAN relaxation in a fixed cell, 7 runs (spin-polarised, cell with vacuum): from 69 s (69 atoms, 4 k-points, 11 steps) to 5.0 min (138 atoms, 8 k-points, 8 steps) on 16 vCPUs (AMD EPYC), summing to 18 min.", "r²SCAN single point with band energies, 2 runs (spin-polarised, cell with vacuum): 2.5 min (69 atoms, 16 k-points, bands at 20 k-points) and 6.2 min (138 atoms, 12 k-points, bands at 14 k-points) on 16 vCPUs (AMD EPYC).", "r²SCAN single point with band energies (23 atoms, 3×3×3 k-mesh, bands at 1 k-point, spin-polarised): 13 s on 4 vCPUs (AMD EPYC).", "HSE06 single point with band energies (23 atoms, 3×3×3 k-mesh, bands at 3 k-points, spin-polarised): 47 s on 16 vCPUs (AMD EPYC).", "HSE06 single point, 3 runs (spin-polarised, cell with vacuum): from 3.1 min (46 atoms, 9 k-points) to 13 min (92 atoms, 6 k-points) on 16 vCPUs (AMD EPYC), summing to 25 min.", "Together these used 41 vCPU-hours.", "These runs were for 4 cuts of its faces together."]}}